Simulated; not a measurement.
{"material": "amorphous Si₄₂Sr₃₄Al₂₄ oxide", "family": "silicate, aluminate and oxynitride glasses", "design": {"Al": 24, "Mg": 0, "Sr": 34, "La": 0, "Y": 0, "Sc": 0, "Ta": 0, "Ti": 0, "nitrogen": 0}, "nominal_atomic_percent": {"Si": 16.54, "Sr": 13.39, "Al": 9.45, "O": 60.63}, "method": "One small cell of this glass, which a learned potential quenched from the melt. r²SCAN in the DFT code relaxed the atoms without spin, in a cell whose volume the potential had set, and HSE06 was run on the result. A gap lies between a cell's highest filled and lowest empty levels at Γ, so tail and defect states count. The formation energy is from the elements' crystals and O₂ and N₂ molecules, with no correction. The quench is many orders of magnitude faster than any real melt's, and the glass has no hydrogen or pores, so a deposited film may be denser or lighter. This composition may crystallise or unmix when it is really melted.", "check_against_measurements": "None of these values has been checked against measurements.", "atoms_in_the_cell": {"Al": 8, "O": 51, "Si": 14, "Sr": 11}, "shows_crystalline_order": false, "formation_energy_ev_per_atom": -3.133, "r2scan_gap_ev": 4.282, "hse06_gap_ev": 5.319, "relaxation": {"converged": true, "steps": 7, "energy_change_ev": -0.088, "largest_force_left_ev_per_angstrom": 0.033}, "structure_from_the_learned_potential": {"cubic_cell_side_angstrom": 10.716, "positions_angstrom": {"Al": [[0.519, 0.419, 4.25], [9.72, 8.496, 4.372], [6.988, 5.555, 4.342], [3.712, 6.689, 1.142], [3.409, 1.099, 5.327], [6.499, 0.744, 5.216], [4.199, 8.553, 3.149], [7.882, 2.855, 0.461]], "O": [[0.322, 8.479, 10.391], [7.789, 1.911, 4.202], [1.886, 7.335, 8.408], [6.636, 2.087, 6.471], [4.121, 8.821, 4.846], [4.624, 5.285, 0.759], [0.214, 9.531, 3.702], [6.908, 7.289, 4.844], [4.927, 1.05, 4.513], [3.671, 9.719, 1.889], [3.226, 7.142, 2.738], [0.033, 0.458, 5.997], [9.357, 5.904, 8.32], [5.958, 10.184, 6.569], [2.705, 9.378, 10.068], [3.326, 2.192, 8.879], [10.554, 9.377, 8.008], [0.207, 4.822, 3.198], [7.642, 4.071, 7.624], [2.11, 1.06, 4.17], [0.343, 4.698, 5.792], [8.535, 8.219, 3.095], [4.298, 3.33, 2.567], [8.367, 4.312, 10.235], [8.078, 1.34, 1.597], [0.545, 3.91, 0.833], [10.036, 0.162, 9.938], [10.27, 1.668, 3.417], [9.671, 6.091, 1.314], [8.682, 5.08, 4.611], [9.074, 9.067, 5.901], [6.223, 3.18, 0.899], [4.643, 8.062, 7.315], [8.71, 0.443, 7.624], [7.052, 10.076, 4.193], [4.654, 7.901, 0.202], [6.092, 4.65, 5.528], [3.366, 10.512, 6.621], [10.647, 7.011, 4.596], [3.116, 2.555, 6.277], [5.059, 3.743, 7.781], [6.815, 6.16, 9.089], [10.34, 2.319, 8.46], [5.898, 8.322, 2.635], [2.652, 4.669, 7.879], [8.414, 8.708, 9.638], [2.216, 6.829, 0.206], [5.09, 10.598, 10.595], [6.369, 5.202, 2.72], [7.908, 1.786, 9.713], [8.913, 3.513, 2.05]], "Si": [[9.767, 10.182, 6.813], [9.88, 9.278, 9.552], [10.261, 5.413, 4.611], [9.25, 1.281, 9.007], [4.088, 9.448, 0.315], [1.808, 7.989, 9.833], [3.44, 3.274, 7.691], [10.138, 4.626, 1.717], [5.368, 4.243, 1.809], [8.062, 5.135, 8.853], [4.531, 9.349, 6.34], [8.752, 2.005, 2.9], [7.053, 8.531, 3.758], [6.323, 3.65, 6.74]], "Sr": [[7.273, 7.99, 7.435], [1.979, 3.015, 2.687], [1.732, 0.56, 8.332], [0.505, 4.69, 9.213], [4.416, 6.159, 8.912], [7.464, 7.079, 0.728], [2.077, 6.485, 6.237], [9.39, 2.843, 6.145], [0.7, 7.628, 2.111], [5.576, 1.002, 2.16], [5.696, 1.117, 8.682]]}}, "structure_relaxed_by_dft": {"cubic_cell_side_angstrom": 10.716, "positions_angstrom": {"Al": [[0.535, 0.423, 4.226], [9.704, 8.518, 4.359], [6.97, 5.55, 4.354], [3.714, 6.712, 1.145], [3.438, 1.12, 5.33], [6.506, 0.732, 5.196], [4.191, 8.553, 3.164], [7.887, 2.854, 0.466]], "O": [[0.284, 8.429, 10.36], [7.849, 1.887, 4.225], [1.918, 7.39, 8.401], [6.603, 2.073, 6.455], [4.12, 8.831, 4.86], [4.637, 5.316, 0.754], [0.213, 9.533, 3.677], [6.889, 7.29, 4.852], [4.938, 1.051, 4.486], [3.686, 9.733, 1.912], [3.201, 7.151, 2.739], [0.042, 0.465, 5.974], [9.394, 5.843, 8.298], [5.984, 10.164, 6.555], [2.661, 9.385, 10.114], [3.268, 2.222, 8.865], [10.558, 9.375, 7.979], [0.197, 4.894, 3.192], [7.645, 4.031, 7.638], [2.132, 1.049, 4.173], [0.347, 4.689, 5.768], [8.518, 8.203, 3.096], [4.271, 3.354, 2.536], [8.435, 4.276, 10.221], [8.073, 1.353, 1.605], [0.55, 3.885, 0.881], [10.025, 0.13, 9.933], [10.307, 1.677, 3.377], [9.657, 6.084, 1.28], [8.673, 5.093, 4.628], [9.06, 9.1, 5.885], [6.231, 3.213, 0.892], [4.652, 8.053, 7.32], [8.73, 0.45, 7.624], [7.026, 10.058, 4.17], [4.636, 7.925, 0.197], [6.088, 4.659, 5.562], [3.418, 10.544, 6.652], [10.626, 7.029, 4.63], [3.147, 2.592, 6.252], [5.063, 3.722, 7.802], [6.85, 6.126, 9.089], [10.361, 2.31, 8.499], [5.878, 8.276, 2.631], [2.672, 4.7, 7.87], [8.409, 8.669, 9.589], [2.198, 6.82, 0.211], [5.023, 10.628, 10.571], [6.359, 5.197, 2.733], [7.903, 1.77, 9.715], [8.903, 3.534, 2.084]], "Si": [[9.774, 10.201, 6.799], [9.864, 9.255, 9.513], [10.245, 5.431, 4.618], [9.251, 1.272, 9.017], [4.069, 9.465, 0.336], [1.795, 7.984, 9.843], [3.437, 3.29, 7.678], [10.126, 4.629, 1.725], [5.365, 4.26, 1.8], [8.096, 5.101, 8.85], [4.55, 9.347, 6.354], [8.774, 2.002, 2.903], [7.034, 8.514, 3.745], [6.32, 3.635, 6.754]], "Sr": [[7.291, 7.925, 7.381], [1.958, 3.079, 2.796], [1.764, 0.527, 8.389], [0.515, 4.638, 9.275], [4.456, 6.163, 8.898], [7.453, 7.07, 0.718], [2.046, 6.494, 6.249], [9.39, 2.866, 6.163], [0.693, 7.602, 2.115], [5.541, 1.052, 2.136], [5.69, 1.099, 8.645]]}}, "run_times": ["a learned potential's quench at 7 K/ps in LAMMPS, 4 melts to a run, 4 runs (399 to 401 atoms): 3,150 to 3,203 s each on 4 vCPUs (AMD EPYC).", "a learned potential's quench of 6 small cells in LAMMPS (81 atoms): 183 s on 4 vCPUs (AMD EPYC).", "r²SCAN relaxation, 6 runs (79 to 84 atoms): 23 to 54 s each on 16 vCPUs (AMD EPYC).", "r²SCAN single point, 6 runs (79 to 84 atoms): 7 to 20 s each on 16 vCPUs (AMD EPYC, Intel Xeon).", "HSE06 single point, 6 runs (79 to 84 atoms): 14 to 28 s each on 16 vCPUs (AMD EPYC, Intel Xeon)."]}